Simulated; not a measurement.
{"material": "P4/mmm TiAl(101) on P6₃/mmc LiO(10-10)", "family": "metals on semiconductors and insulators", "design": {"substrate": "LiO", "film": "TiAl", "fit": 1}, "method": "One abrupt interface between two stoichiometric slabs in vacuum, at 0 K, with the film strained to the substrate. Each crystal was relaxed beforehand in r²SCAN+rVV10 in VASP. The learned potential PET-MAD ranked its faces and endings, and with D3 chose the arrangement, and but for a ferromagnet set the film's thinning and inner displacements and each slab's far face, which DFT holds as they are. r²SCAN+rVV10 in our DFT code (PAW, 480 eV, dipole correction) relaxed up to 6 Å on each side of the interface, and the same atoms of each slab alone, for up to three pairs of endings. The values are those of the pair with the highest work of separation less what its two cuts cost in the potential. Band edges are those of the unstrained bulk crystals in HSE06, plus any spin–orbit shift from r²SCAN in VASP, lined up by the atoms' potentials in each slab's middle, and followed to the interface along any field there.", "check_against_measurements": {"summary": "The barriers were compared with published measurements on 249 pairs, whatever face was measured and with a pair's two barriers related by its measured gap, and were 0.45 eV off for electrons and 0.53 for holes (root mean square), with the largest misses on wide gaps. Their differences between two substrates under one metal beat predicting none, though for electrons only narrowly without the gaps of over 5 eV, but those between two metals on one substrate didn't: they were 0.44 eV off against 0.38, though 70% of those measured at 0.2 eV or more had the right sign. The works were compared with those of 62 pairs, mostly from liquid drops on ceramics or glass and then raised by 28% (the median by which the solid metals' calculated surface energies exceed their liquids' measured surface tensions), and were 0.76 J/m² too high on average, most of all on nitrides, SiC and diamond, and their differences were worse than predicting none (1.04 against 0.54 J/m²). The dipole is unchecked. Where two metals' barriers were calculated to differ by 0.65 eV or more, the measured difference was typically a third of that, so a ranking of metals is the calculation's, and may not hold in real contacts. The 25 electron barriers that were calculated at 0.6 eV or less, with 1.5 eV or more for holes, were 0.5 eV too low on average. About a fifth of the library was added after this comparison: most of its magnets, ordered alloys and semimetals, every crystal of over 24 atoms, and those with Pr, Nd or a noble gas. Eleven electron barriers with those metals, seven of them Cr's, were then 0.77 eV off, or 0.43 without Cr on BN, which was 2.2 eV too low. Three more were stopped unfinished.", "properties": {"electron barrier": {"bar": "missed, with an error in a change of substrate of 0.63 eV, against a bar of 0.40 and 1.31 for predicting no change", "least_change_taken_as_resolved": "0.65 eV"}, "hole barrier": {"bar": "missed, with an error in a change of substrate of 0.80 eV, against a bar of 0.40 and 1.71 for predicting no change", "least_change_taken_as_resolved": "0.8 eV"}}, "failed": {"a barrier's change between two metals on one substrate": "an error of 0.44 eV, against a bar of 0.40 and 0.38 for predicting no change", "work of separation": "an error in a change of 1.04 J/m², against a bar of 0.45 and 0.54 for predicting no change"}}, "warnings": ["Nothing tests whether the two crystals would react, or whether this interface could be grown. Other faces, endings or oxygen contents can give very different values."], "caution": "Some of these results are doubtful; see the notes after them.", "substrate": {"formula": "LiO", "space_group": "P6_3/mmc", "lattice_lengths_A": [3.1, 3.1, 7.562], "face": "(10-10)", "cells_in_the_ending": 1, "outer_planes_before_relaxing": "Li, O₂ at 0.9 Å, Li₂ at 1.8 Å, LiO₂ at 2.7 Å", "hse06_gap_eV": 4.36, "spin_orbit_coupling_included": false, "bare_ionisation_energy_eV": 4.74, "bare_electron_affinity_eV": 0.38}, "film": {"formula": "TiAl", "space_group": "P4/mmm", "lattice_lengths_A": [2.806, 2.806, 4.061], "face": "(101)", "cells_in_the_ending": 1, "outer_planes_before_relaxing": "TiAl, TiAl at 2.3 Å", "bare_work_function_eV": 4.43}, "fit": "7 cells of TiAl(101) on 4 of LiO(10-10), with [12-1] along [0001], in 93.8 Å² and 262 atoms; the film is strained by +1.3% and −4.5% in the plane and +0.5% along its normal", "values": {"electron_barrier_eV": 2.13, "hole_barrier_eV": 2.23, "work_of_separation_J_per_m2": 5.89, "shortest_distance_across_A": 1.77, "interface_dipole_eV": 1.92}, "standard_errors": {}, "definitions": {"electron_barrier_eV": "The substrate's conduction edge less the Fermi level.", "hole_barrier_eV": "The Fermi level less the substrate's valence edge.", "work_of_separation_J_per_m2": "The energy to part the interface into two relaxed slabs, with the film still strained.", "shortest_distance_across_A": "The shortest distance between an atom of the substrate and one of the film.", "interface_dipole_eV": "How far joining raises the film's levels against the substrate's, from where a common vacuum level puts them."}, "search": ["the learned potential PET-MAD, with D3's dispersion, relaxed 32 placings, and has a work of separation of 5.05 J/m² for this one", "LiO ends, before relaxing and in one cell of its face, in Li, O₂ at 0.9 Å, Li₂ at 1.8 Å, LiO₂ at 2.7 Å", "TiAl ends, before relaxing and in one cell of its face, in TiAl, TiAl at 2.3 Å"], "other_endings": [], "bonding": "shortest distance across 1.77 Å (Ti–O, the film's atom first); contacts within 1.17 times their covalent radii and 0.7 Å of both atoms' shortest: Ti–O 19.2 per nm² at 1.77–2.27 Å, Al–O 8.5 per nm² at 1.78–1.96 Å, Al–Li 1.1 per nm² at 2.90 Å", "structure": {"cell_A": [[0.0, 7.562, 0.0], [-12.402, 0.0, 0.0], [0.0, 0.0, 40.32]], "symbols": "Li O O Li Li Li O O Li O O Li Li Li O O Li O O Li Li Li O O Li O O Li Li Li O O Li O O Li Li Li O O Li O O Li Li O O Li Li O O Li Li Li O O Li O O Li Li Li O O Li O O Li Li Li O O Li O O Li Li Li O O Li O O Li Li Li O O Li O O Li Li O O Li Li O O Li Li Li O O Li O O Li Li Li O O Li O O Li Li Li O O Li O O Li Li Li O O Li O O Li Li Li O O Li O O Li Li O O Li Li O O Li Li Li O O Li O O Li Li Li O O Li O O Li Li Li O O Li O O Li Li Li O O Li O O Li Li Li O O Li O O Li Li O O Li Ti Al Ti Al Ti Al Ti Al Ti Al Ti Al Ti Al Ti Al Ti Al Ti Al Ti Al Ti Al Ti Al Ti Al Ti Al Ti Al Ti Al Ti Al Ti Al Ti Al Ti Al Ti Al Ti Al Ti Al Ti Al Ti Al Ti Al Ti Al Ti Al Ti Al Ti Al Ti Al Ti Al Ti Al Ti Al", "substrate_atoms": 192, "positions_from_the_learned_potential_A": [[-7.74, 5.67, 6.6], [-9.29, 4.9, 7.32], [-9.29, 6.44, 7.32], [-7.75, 0.04, 8.29], [-7.76, 3.74, 8.29], [-6.2, 5.67, 9.11], [-6.2, 2.65, 9.04], [-6.2, 1.13, 9.04], [-7.75, 1.89, 9.93], [-7.75, 4.91, 9.98], [-7.75, 6.43, 9.98], [-6.2, 0.03, 10.86], [-6.2, 3.76, 10.86], [-7.75, 5.67, 11.75], [-7.75, 2.66, 11.75], [-7.75, 1.12, 11.75], [-9.3, 1.89, 12.64], [-9.3, 4.9, 12.64], [-9.3, 6.44, 12.64], [-7.75, 0.0, 13.54], [-7.75, 3.78, 13.54], [-6.2, 5.67, 14.43], [-6.2, 2.66, 14.43], [-6.2, 1.12, 14.43], [-7.75, 1.89, 15.33], [-7.75, 4.9, 15.33], [-7.75, 6.44, 15.33], [-6.2, 0.0, 16.22], [-6.2, 3.78, 16.22], [-7.75, 5.67, 17.12], [-7.75, 2.66, 17.12], [-7.75, 1.12, 17.12], [-9.33, 1.87, 18.02], [-9.26, 4.88, 18.02], [-9.26, 6.43, 18.02], [-7.69, 0.03, 18.81], [-7.64, 3.84, 18.8], [-6.06, 5.68, 19.83], [-6.37, 2.75, 19.85], [-6.32, 1.22, 19.83], [-7.93, 1.97, 20.53], [-7.67, 4.93, 20.79], [-7.46, 6.45, 20.83], [-9.0, 7.29, 21.57], [-9.47, 4.5, 21.71], [-9.38, 3.35, 23.18], [-8.07, 1.18, 22.55], [-9.78, 1.96, 22.08], [-4.64, 5.67, 6.6], [-6.19, 4.9, 7.32], [-6.19, 6.44, 7.32], [-4.65, 0.04, 8.29], [-4.66, 3.74, 8.29], [-3.1, 5.67, 9.11], [-3.1, 2.65, 9.04], [-3.1, 1.13, 9.04], [-4.65, 1.89, 9.93], [-4.65, 4.91, 9.98], [-4.65, 6.43, 9.98], [-3.1, 0.03, 10.86], [-3.1, 3.76, 10.86], [-4.65, 5.67, 11.75], [-4.65, 2.66, 11.75], [-4.65, 1.12, 11.75], [-6.2, 1.89, 12.64], [-6.2, 4.9, 12.64], [-6.2, 6.44, 12.64], [-4.65, 0.0, 13.54], [-4.65, 3.78, 13.54], [-3.1, 5.67, 14.43], [-3.1, 2.66, 14.43], [-3.1, 1.12, 14.43], [-4.65, 1.89, 15.33], [-4.65, 4.9, 15.33], [-4.65, 6.44, 15.33], [-3.1, 0.0, 16.22], [-3.1, 3.78, 16.22], [-4.65, 5.67, 17.12], [-4.65, 2.66, 17.12], [-4.65, 1.12, 17.12], [-6.21, 1.86, 17.97], [-6.18, 4.92, 18.08], [-6.15, 6.46, 18.09], [-4.43, 7.51, 18.79], [-4.66, 3.73, 18.66], [-3.21, 5.01, 19.75], [-3.25, 3.15, 19.75], [-3.39, 0.45, 20.36], [-4.55, 1.91, 20.22], [-4.82, 4.41, 22.04], [-4.5, 5.57, 21.1], [-5.98, 5.86, 22.24], [-6.36, 3.58, 21.54], [-4.15, 2.25, 23.24], [-5.75, 7.55, 23.21], [-6.64, 0.34, 21.58], [-1.54, 5.67, 6.6], [-3.09, 4.9, 7.32], [-3.09, 6.44, 7.32], [-1.55, 0.04, 8.29], [-1.56, 3.74, 8.29], [-12.4, 5.67, 9.11], [-0.0, 2.65, 9.04], [-12.4, 1.13, 9.04], [-1.55, 1.89, 9.93], [-1.55, 4.91, 9.98], [-1.55, 6.43, 9.98], [-12.4, 0.03, 10.86], [-0.0, 3.76, 10.86], [-1.55, 5.67, 11.75], [-1.55, 2.66, 11.75], [-1.55, 1.12, 11.75], [-3.1, 1.89, 12.64], [-3.1, 4.9, 12.64], [-3.1, 6.44, 12.64], [-1.55, 0.0, 13.54], [-1.55, 3.78, 13.54], [-0.0, 5.67, 14.43], [-0.0, 2.66, 14.43], [-0.0, 1.12, 14.43], [-1.55, 1.89, 15.33], [-1.55, 4.9, 15.33], [-1.55, 6.44, 15.33], [-0.0, 0.0, 16.22], [-0.0, 3.78, 16.22], [-1.55, 5.67, 17.12], [-1.55, 2.66, 17.12], [-1.55, 1.12, 17.12], [-3.11, 2.02, 17.99], [-3.11, 4.95, 17.93], [-3.09, 6.48, 17.9], [-1.69, 7.36, 18.91], [-1.61, 3.73, 18.83], [-12.29, 5.69, 19.76], [-0.41, 2.39, 20.13], [-0.29, 0.87, 19.8], [-2.2, 1.81, 20.18], [-1.49, 5.35, 20.63], [-0.96, 6.25, 21.96], [-2.8, 6.54, 21.17], [-3.13, 3.71, 21.56], [-2.3, 4.33, 23.17], [-2.11, 0.51, 23.22], [-3.85, 0.72, 22.15], [-10.84, 5.67, 6.6], [-12.39, 4.9, 7.32], [-12.39, 6.44, 7.32], [-10.85, 0.04, 8.29], [-10.86, 3.74, 8.29], [-9.3, 5.67, 9.11], [-9.3, 2.65, 9.04], [-9.3, 1.13, 9.04], [-10.85, 1.89, 9.93], [-10.85, 4.91, 9.98], [-10.85, 6.43, 9.98], [-9.3, 0.03, 10.86], [-9.3, 3.76, 10.86], [-10.85, 5.67, 11.75], [-10.85, 2.66, 11.75], [-10.85, 1.12, 11.75], [-12.4, 1.89, 12.64], [-12.4, 4.9, 12.64], [-12.4, 6.44, 12.64], [-10.85, 0.0, 13.54], [-10.85, 3.78, 13.54], [-9.3, 5.67, 14.43], [-9.3, 2.66, 14.43], [-9.3, 1.12, 14.43], [-10.85, 1.89, 15.33], [-10.85, 4.9, 15.33], [-10.85, 6.44, 15.33], [-9.3, 0.0, 16.22], [-9.3, 3.78, 16.22], [-10.85, 5.67, 17.12], [-10.85, 2.66, 17.12], [-10.85, 1.12, 17.12], [-0.04, 1.8, 18.03], [-12.39, 4.86, 18.03], [-12.39, 6.4, 18.05], [-10.78, 7.39, 18.83], [-10.79, 3.88, 18.82], [-9.11, 5.62, 19.72], [-9.59, 2.57, 20.04], [-9.43, 1.03, 19.85], [-11.17, 1.66, 20.34], [-10.86, 4.84, 20.56], [-10.55, 6.34, 20.66], [-11.43, 6.45, 22.29], [-0.14, 4.42, 21.82], [-11.14, 4.97, 23.31], [-11.29, 1.05, 23.05], [-0.76, 0.66, 21.72], [-4.74, 0.53, 33.6], [-3.85, 5.43, 33.72], [-2.3, 6.0, 31.31], [-4.97, 6.54, 31.33], [-3.44, 7.12, 29.01], [-6.1, 0.09, 29.01], [-4.58, 0.68, 26.73], [-3.67, 5.51, 26.67], [-2.02, 6.17, 23.77], [-4.76, 6.65, 24.51], [-2.97, 2.7, 33.6], [-2.08, 0.02, 33.72], [-0.53, 0.6, 31.31], [-3.19, 1.13, 31.33], [-1.67, 1.71, 29.01], [-4.32, 2.25, 29.01], [-2.81, 2.83, 26.71], [-1.91, 0.12, 26.69], [-0.36, 0.83, 24.44], [-3.06, 1.37, 24.52], [-6.52, 5.94, 33.6], [-5.62, 3.26, 33.72], [-4.08, 3.84, 31.31], [-6.74, 4.37, 31.33], [-5.21, 4.95, 29.01], [-7.87, 5.49, 29.01], [-6.35, 6.08, 26.71], [-5.45, 3.38, 26.65], [-4.0, 4.07, 24.17], [-6.67, 4.43, 24.51], [-10.06, 1.62, 33.6], [-9.17, 6.51, 33.72], [-7.62, 7.08, 31.31], [-10.28, 0.05, 31.33], [-8.75, 0.63, 29.01], [-11.41, 1.17, 29.01], [-9.86, 1.78, 26.64], [-8.98, 6.61, 26.7], [-7.52, 7.21, 24.3], [-10.16, 0.19, 24.46], [-8.29, 3.78, 33.6], [-7.4, 1.1, 33.72], [-5.85, 1.68, 31.31], [-8.51, 2.21, 31.33], [-6.98, 2.79, 29.01], [-9.64, 3.33, 29.01], [-8.14, 3.9, 26.73], [-7.22, 1.19, 26.62], [-5.64, 1.74, 24.38], [-8.28, 2.26, 24.09], [-11.83, 7.02, 33.6], [-10.94, 4.34, 33.72], [-9.39, 4.92, 31.31], [-12.05, 5.45, 31.33], [-10.53, 6.03, 29.01], [-0.78, 6.57, 29.01], [-11.61, 7.24, 26.77], [-10.79, 4.47, 26.73], [-9.35, 5.02, 24.41], [-12.02, 5.7, 24.7], [-1.2, 4.86, 33.6], [-0.31, 2.18, 33.72], [-11.16, 2.76, 31.31], [-1.42, 3.29, 31.33], [-12.3, 3.87, 29.01], [-2.55, 4.41, 29.01], [-1.04, 5.02, 26.74], [-0.13, 2.33, 26.74], [-11.03, 2.99, 24.34], [-1.32, 3.47, 24.5]], "relaxed_positions_A": [[-7.74, 5.67, 6.6], [-9.29, 4.9, 7.32], [-9.29, 6.44, 7.32], [-7.75, 0.04, 8.29], [-7.76, 3.74, 8.29], [-6.2, 5.67, 9.11], [-6.2, 2.65, 9.04], [-6.2, 1.13, 9.04], [-7.75, 1.89, 9.93], [-7.75, 4.91, 9.98], [-7.75, 6.43, 9.98], [-6.2, 0.03, 10.86], [-6.2, 3.76, 10.86], [-7.75, 5.67, 11.75], [-7.75, 2.66, 11.75], [-7.75, 1.12, 11.75], [-9.3, 1.89, 12.64], [-9.3, 4.9, 12.64], [-9.3, 6.44, 12.64], [-7.75, 0.0, 13.54], [-7.75, 3.78, 13.54], [-6.2, 5.67, 14.43], [-6.2, 2.66, 14.43], [-6.2, 1.12, 14.43], [-7.75, 1.89, 15.33], [-7.75, 4.9, 15.33], [-7.75, 6.44, 15.33], [-6.2, 0.0, 16.22], [-6.2, 3.78, 16.22], [-7.75, 5.67, 17.12], [-7.75, 2.66, 17.12], [-7.75, 1.12, 17.12], [-9.32, 1.95, 17.93], [-9.32, 4.35, 18.11], [-9.16, 6.8, 18.13], [-7.64, 0.04, 18.56], [-7.7, 3.8, 18.68], [-6.32, 5.55, 19.87], [-6.39, 2.64, 19.89], [-6.49, 1.15, 19.62], [-8.03, 1.94, 20.45], [-7.74, 4.9, 20.95], [-7.32, 6.27, 21.46], [-8.86, 7.36, 20.81], [-9.43, 4.24, 21.68], [-9.04, 3.34, 23.51], [-7.95, 0.99, 22.08], [-9.52, 1.89, 22.41], [-4.64, 5.67, 6.6], [-6.19, 4.9, 7.32], [-6.19, 6.44, 7.32], [-4.65, 0.04, 8.29], [-4.66, 3.74, 8.29], [-3.1, 5.67, 9.11], [-3.1, 2.65, 9.04], [-3.1, 1.13, 9.04], [-4.65, 1.89, 9.93], [-4.65, 4.91, 9.98], [-4.65, 6.43, 9.98], [-3.1, 0.03, 10.86], [-3.1, 3.76, 10.86], [-4.65, 5.67, 11.75], [-4.65, 2.66, 11.75], [-4.65, 1.12, 11.75], [-6.2, 1.89, 12.64], [-6.2, 4.9, 12.64], [-6.2, 6.44, 12.64], [-4.65, 0.0, 13.54], [-4.65, 3.78, 13.54], [-3.1, 5.67, 14.43], [-3.1, 2.66, 14.43], [-3.1, 1.12, 14.43], [-4.65, 1.89, 15.33], [-4.65, 4.9, 15.33], [-4.65, 6.44, 15.33], [-3.1, 0.0, 16.22], [-3.1, 3.78, 16.22], [-4.65, 5.67, 17.12], [-4.65, 2.66, 17.12], [-4.65, 1.12, 17.12], [-6.21, 1.91, 17.95], [-6.17, 4.91, 18.06], [-6.12, 6.42, 18.15], [-4.64, 7.63, 18.95], [-4.58, 3.88, 18.78], [-2.87, 5.0, 19.66], [-3.07, 3.11, 19.77], [-4.04, 0.61, 20.83], [-4.58, 2.43, 20.6], [-4.81, 4.15, 21.8], [-4.63, 5.23, 20.75], [-5.57, 5.75, 22.32], [-6.64, 3.55, 21.74], [-4.07, 2.34, 23.61], [-5.59, 7.61, 23.39], [-5.91, 0.41, 21.22], [-1.54, 5.67, 6.6], [-3.09, 4.9, 7.32], [-3.09, 6.44, 7.32], [-1.55, 0.04, 8.29], [-1.56, 3.74, 8.29], [-12.4, 5.67, 9.11], [-0.0, 2.65, 9.04], [-12.4, 1.13, 9.04], [-1.55, 1.89, 9.93], [-1.55, 4.91, 9.98], [-1.55, 6.43, 9.98], [-12.4, 0.03, 10.86], [-0.0, 3.76, 10.86], [-1.55, 5.67, 11.75], [-1.55, 2.66, 11.75], [-1.55, 1.12, 11.75], [-3.1, 1.89, 12.64], [-3.1, 4.9, 12.64], [-3.1, 6.44, 12.64], [-1.55, 0.0, 13.54], [-1.55, 3.78, 13.54], [0.0, 5.67, 14.43], [0.0, 2.66, 14.43], [0.0, 1.12, 14.43], [-1.55, 1.89, 15.33], [-1.55, 4.9, 15.33], [-1.55, 6.44, 15.33], [0.0, 0.0, 16.22], [0.0, 3.78, 16.22], [-1.55, 5.67, 17.12], [-1.55, 2.66, 17.12], [-1.55, 1.12, 17.12], [-3.09, 2.06, 18.05], [-3.13, 5.02, 17.89], [-3.11, 6.54, 18.02], [-1.51, 7.23, 18.99], [-1.42, 3.52, 18.91], [-12.35, 5.71, 19.83], [-0.21, 2.35, 19.78], [-0.72, 0.99, 20.2], [-2.46, 1.59, 20.46], [-1.62, 5.88, 20.74], [-0.24, 6.59, 23.36], [-3.3, 6.57, 21.05], [-2.95, 3.99, 21.59], [-2.16, 4.49, 23.44], [-2.1, 0.52, 23.58], [-3.86, 0.79, 22.59], [-10.84, 5.67, 6.6], [-12.39, 4.9, 7.32], [-12.39, 6.44, 7.32], [-10.85, 0.04, 8.29], [-10.86, 3.74, 8.29], [-9.3, 5.67, 9.11], [-9.3, 2.65, 9.04], [-9.3, 1.13, 9.04], [-10.85, 1.89, 9.93], [-10.85, 4.91, 9.98], [-10.85, 6.43, 9.98], [-9.3, 0.03, 10.86], [-9.3, 3.76, 10.86], [-10.85, 5.67, 11.75], [-10.85, 2.66, 11.75], [-10.85, 1.12, 11.75], [-12.4, 1.89, 12.64], [-12.4, 4.9, 12.64], [-12.4, 6.44, 12.64], [-10.85, 0.0, 13.54], [-10.85, 3.78, 13.54], [-9.3, 5.67, 14.43], [-9.3, 2.66, 14.43], [-9.3, 1.12, 14.43], [-10.85, 1.89, 15.33], [-10.85, 4.9, 15.33], [-10.85, 6.44, 15.33], [-9.3, 0.0, 16.22], [-9.3, 3.78, 16.22], [-10.85, 5.67, 17.12], [-10.85, 2.66, 17.12], [-10.85, 1.12, 17.12], [0.01, 1.84, 17.95], [-12.44, 4.87, 18.08], [-12.4, 6.4, 18.05], [-10.68, 7.54, 18.75], [-10.76, 3.59, 19.0], [-9.42, 5.53, 19.42], [-9.85, 2.61, 20.71], [-9.64, 1.41, 19.8], [-11.36, 1.49, 20.75], [-10.91, 5.18, 20.88], [-10.64, 6.67, 20.67], [-10.94, 6.28, 22.43], [-0.67, 5.02, 22.1], [-10.81, 4.85, 23.71], [-11.01, 1.34, 23.49], [-1.01, -0.18, 21.73], [-4.58, 0.64, 33.89], [-3.69, 5.53, 34.01], [-2.14, 6.11, 31.6], [-4.8, 6.64, 31.63], [-3.28, 7.22, 29.3], [-5.93, 0.2, 29.3], [-4.38, 0.72, 26.99], [-3.53, 5.62, 26.94], [-2.05, 6.23, 24.44], [-4.76, 6.67, 24.78], [-2.81, 2.8, 33.89], [-1.92, 0.13, 34.01], [-0.37, 0.71, 31.6], [-3.03, 1.24, 31.63], [-1.5, 1.82, 29.3], [-4.16, 2.36, 29.3], [-2.61, 2.93, 26.98], [-1.73, 0.24, 26.97], [-0.25, 0.9, 24.4], [-2.96, 1.48, 24.83], [-6.35, 6.04, 33.89], [-5.46, 3.37, 34.01], [-3.91, 3.95, 31.6], [-6.57, 4.48, 31.63], [-5.05, 5.06, 29.3], [-7.7, 5.6, 29.3], [-6.21, 6.15, 27.02], [-5.29, 3.45, 26.94], [-3.86, 4.1, 24.5], [-6.46, 4.53, 24.8], [-9.89, 1.72, 33.89], [-9.0, 6.61, 34.01], [-7.45, 7.19, 31.6], [-10.12, 0.16, 31.63], [-8.59, 0.74, 29.3], [-11.25, 1.28, 29.3], [-9.74, 1.89, 27.03], [-8.84, 6.69, 27.0], [-7.54, 7.44, 23.39], [-9.93, 0.32, 24.76], [-8.12, 3.88, 33.89], [-7.23, 1.21, 34.01], [-5.68, 1.79, 31.6], [-8.35, 2.32, 31.63], [-6.82, 2.9, 29.3], [-9.48, 3.44, 29.3], [-7.95, 3.97, 27.02], [-7.06, 1.27, 27.0], [-5.58, 1.75, 24.69], [-8.14, 2.37, 24.73], [-11.67, 7.13, 33.89], [-10.78, 4.45, 34.01], [-9.23, 5.03, 31.6], [-11.89, 5.56, 31.63], [-10.36, 6.14, 29.3], [-0.62, 6.68, 29.3], [-11.46, 7.28, 26.95], [-10.62, 4.58, 27.0], [-9.06, 5.12, 24.61], [-11.84, 5.8, 24.8], [-1.04, 4.96, 33.89], [-0.15, 2.29, 34.01], [-11.0, 2.87, 31.6], [-1.26, 3.4, 31.63], [-12.13, 3.98, 29.3], [-2.39, 4.52, 29.3], [-0.85, 5.11, 26.96], [0.02, 2.41, 26.93], [-10.83, 3.04, 24.55], [-1.16, 3.55, 24.74]], "largest_force_eV_per_A": 0.047}, "notes_on_the_results": {"known_limit": "The crystals have begun to react or mix, which the values include, where atoms have lost at least half of their shortest bonds to their own crystal and are bonded to the other: 7 O of LiO (from O to Al) and 2 O of LiO (from O to Ti). Against measurements of liquid metals on crystals with a gap, this method's works of separation did worse than predicting no change. They are those of ideal, clean faces, and can be many times the measured ones, above all on diamond, SiC and nitrides.", "warnings": ["The interface has rearranged, moving an atom of O in LiO by 3.0 Å and an atom of Ti in TiAl by 1.3 Å. The work includes that, and another search could end elsewhere."]}, "run_times": ["structure search with the learned potential PET-MAD and D3 (262 atoms): 1,106 s on 16 vCPUs (AMD EPYC).", "r²SCAN+rVV10 potentials and edges of a bulk crystal in our DFT code (8 atoms): 4 s on 16 vCPUs (AMD EPYC).", "HSE06 band edges of a bulk crystal in our DFT code (8 atoms): 3 s on 16 vCPUs (AMD EPYC).", "r²SCAN+rVV10 relaxation of a slab in our DFT code, 3 runs (70 to 262 atoms): 58 to 1,322 s each on 16 vCPUs (AMD EPYC, Intel Xeon).", "r²SCAN+rVV10 single point of a slab in our DFT code, 3 runs (70 to 262 atoms): 53 to 820 s each on 16 vCPUs (AMD EPYC, Intel Xeon)."]}